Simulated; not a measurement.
{"formula": "BaAl2(P2O7)2", "space_group": "P-1", "property": "Raman spectrum", "method": {"name": "harmonic modes at Γ, from force constants, Born charges and Raman tensors by perturbation theory in r²SCAN, with Placzek's formula for a powder's areas at 532 nm and 300 K, off resonance", "program": "The DFT code, with our own scripts for the modes, their symmetries and their areas", "known_error": "In our tests on 40 insulators, half of 110 measured Raman lines were met within 1.4%, and nine in ten within 7%; the line of largest area was the one that is measured strongest in 8 of 10 crystals (whose spectra we took from memory), and no efficiency was set against a measured one."}, "notes": ["Strongest means of largest area. Widths aren't calculated, and a narrow line may stand taller.", "Only a few kinds of bond are examined in naming a mode's motion, so it may also stretch others.", "The remaining notes are on the crystal's structure and ground state.", "The gap in r²SCAN is typically 20 to 30% too narrow, by our tests."], "caution": "Some of these results are doubtful; see the notes after them.", "values": {"lines_allowed_by_symmetry": 30, "strongest_line_cm-1": 1131, "strongest_line_percent_of_area": 14, "strongest_line_efficiency_1e-9_per_cm_per_sr": 16, "total_efficiency_1e-9_per_cm_per_sr": 120, "lines": [{"frequency_cm-1": 121, "symmetry": "Ag", "area_percent_of_strongest": 7, "kinetic_energy_and_motion": "O 68%, P 19%"}, {"frequency_cm-1": 138, "symmetry": "Ag", "area_percent_of_strongest": 39, "kinetic_energy_and_motion": "O 70%, P 20%"}, {"frequency_cm-1": 165, "symmetry": "Ag", "area_percent_of_strongest": 7, "kinetic_energy_and_motion": "O 81%; turns P₂O₇ groups"}, {"frequency_cm-1": 198, "symmetry": "Ag", "area_percent_of_strongest": 9, "kinetic_energy_and_motion": "O 80%, P 19%"}, {"frequency_cm-1": 199, "symmetry": "Ag", "area_percent_of_strongest": 13, "kinetic_energy_and_motion": "O 83%"}, {"frequency_cm-1": 226, "symmetry": "Ag", "area_percent_of_strongest": 68, "kinetic_energy_and_motion": "O 82%, P 16%; turns P₂O₇ groups"}, {"frequency_cm-1": 258, "symmetry": "Ag", "area_percent_of_strongest": 10, "kinetic_energy_and_motion": "O 54%, P 28%, Al 17%"}, {"frequency_cm-1": 294, "symmetry": "Ag", "area_percent_of_strongest": 2, "kinetic_energy_and_motion": "O 70%; bends P₂O₇ groups"}, {"frequency_cm-1": 306, "symmetry": "Ag", "area_percent_of_strongest": 10, "kinetic_energy_and_motion": "O 65%, P 18%, Al 17%"}, {"frequency_cm-1": 340, "symmetry": "Ag", "area_percent_of_strongest": 11, "kinetic_energy_and_motion": "O 65%, Al 27%; bends P₂O₇ groups"}, {"frequency_cm-1": 353, "symmetry": "Ag", "area_percent_of_strongest": 6, "kinetic_energy_and_motion": "O 59%, Al 21%, P 20%; bends P₂O₇ groups"}, {"frequency_cm-1": 362, "symmetry": "Ag", "area_percent_of_strongest": 32, "kinetic_energy_and_motion": "O 82%; bends P₂O₇ groups"}, {"frequency_cm-1": 394, "symmetry": "Ag", "area_percent_of_strongest": 6, "kinetic_energy_and_motion": "O 58%, Al 34%; bends P₂O₇ groups"}, {"frequency_cm-1": 448, "symmetry": "Ag", "area_percent_of_strongest": 7, "kinetic_energy_and_motion": "O 62%, Al 33%; stretches Al–O"}, {"frequency_cm-1": 460, "symmetry": "Ag", "area_percent_of_strongest": 11, "kinetic_energy_and_motion": "O 83%; bends P₂O₇ groups"}, {"frequency_cm-1": 466, "symmetry": "Ag", "area_percent_of_strongest": 30, "kinetic_energy_and_motion": "O 82%; bends P₂O₇ groups"}, {"frequency_cm-1": 544, "symmetry": "Ag", "area_percent_of_strongest": 18, "kinetic_energy_and_motion": "O 68%, Al 22%; bends P₂O₇ groups"}, {"frequency_cm-1": 550, "symmetry": "Ag", "area_percent_of_strongest": 15, "kinetic_energy_and_motion": "O 68%, P 20%; bends P₂O₇ groups"}, {"frequency_cm-1": 574, "symmetry": "Ag", "area_percent_of_strongest": 29, "kinetic_energy_and_motion": "O 63%, P 30%; bends P₂O₇ groups"}, {"frequency_cm-1": 585, "symmetry": "Ag", "area_percent_of_strongest": 39, "kinetic_energy_and_motion": "O 71%, P 23%; bends P₂O₇ groups"}, {"frequency_cm-1": 629, "symmetry": "Ag", "area_percent_of_strongest": 32, "kinetic_energy_and_motion": "O 76%; bends P₂O₇ groups"}, {"frequency_cm-1": 650, "symmetry": "Ag", "area_percent_of_strongest": 6, "kinetic_energy_and_motion": "O 65%, P 24%; bends P₂O₇ groups"}, {"frequency_cm-1": 792, "symmetry": "Ag", "area_percent_of_strongest": 96, "kinetic_energy_and_motion": "O 53%, P 47%; stretches P–O symmetrically"}, {"frequency_cm-1": 935, "symmetry": "Ag", "area_percent_of_strongest": 5, "kinetic_energy_and_motion": "O 76%, P 23%; stretches P–O antisymmetrically"}, {"frequency_cm-1": 1029, "symmetry": "Ag", "area_percent_of_strongest": 1, "kinetic_energy_and_motion": "O 95%; stretches P–O"}, {"frequency_cm-1": 1067, "symmetry": "Ag", "area_percent_of_strongest": 53, "kinetic_energy_and_motion": "O 66%, P 33%; stretches P–O"}, {"frequency_cm-1": 1102, "symmetry": "Ag", "area_percent_of_strongest": 9, "kinetic_energy_and_motion": "O 59%, P 41%; stretches P–O antisymmetrically"}, {"frequency_cm-1": 1131, "symmetry": "Ag", "area_percent_of_strongest": 100, "kinetic_energy_and_motion": "O 72%, P 28%; stretches P–O"}, {"frequency_cm-1": 1149, "symmetry": "Ag", "area_percent_of_strongest": 29, "kinetic_energy_and_motion": "O 62%, P 38%; stretches P–O antisymmetrically"}, {"frequency_cm-1": 1216, "symmetry": "Ag", "area_percent_of_strongest": 28, "kinetic_energy_and_motion": "O 61%, P 39%; stretches P–O antisymmetrically"}], "optical_modes_by_where_symmetry_allows_them": {"Raman": "30Ag", "infrared": "30Au"}, "mean_electronic_permittivity": 2.53}, "structure": {"cell": {"a": 6.041, "b": 6.088, "c": 7.778, "alpha": 96.59, "beta": 102.3, "gamma": 104.67}, "sites": [["Ba", "1a", 0, 0, 0], ["Al", "2i", 0.3775, 0.6907, 0.2293], ["P", "2i", 0.1808, 0.4648, 0.8073], ["P", "2i", 0.4881, 0.2444, 0.3372], ["O", "2i", 0.0747, 0.6762, 0.2627], ["O", "2i", 0.2259, 0.6382, 0.9772], ["O", "2i", 0.2464, 0.6144, 0.6593], ["O", "2i", 0.3238, 0.3692, 0.2371], ["O", "2i", 0.3328, 0.3001, 0.8288], ["O", "2i", 0.4293, 0.0077, 0.2225], ["O", "2i", 0.4789, 0.2409, 0.5271]], "relaxed_in": "r²SCAN", "starting_structure": "a guess, made by putting other elements into another crystal's structure, and relaxing or resizing it with learned potentials"}, "ground_state": {"method": "r²SCAN", "program": "dft", "energy_above_hull_meV_per_atom": 0, "magnetic_order": "none"}, "notes_on_the_results": {"notes": ["The line at 792 cm⁻¹ is 96% as strong as the strongest, so a small error could make them change places.", "In the vibration at 1131 cm⁻¹, with the largest move of an atom taken as 0.1 Å, the first-order changes of length include −0.03 to +0.14 Å for P–O (1.49 to 1.61 Å long, and changing most at 1.52), −0.08 to 0.00 Å for Al–O (1.86 to 1.93 Å long, and changing most at 1.88) and −0.02 to 0.00 Å for Ba–O (2.75 to 3.04 Å long, and changing most at 2.88).", "For the three strongest lines, the sites with at least 15% of the kinetic energy are: O6 (41%) and P2 (17%) in the Ag line at 1131 cm⁻¹; O3 (29%), P2 (26%) and P1 (20%) in the Ag line at 792 cm⁻¹; O1 (31%) and O2 (30%) in the Ag line at 226 cm⁻¹. An element's sites are numbered in the structure's order.", "A separate calculation of its harmonic spectrum, by frozen waves, found no imaginary mode at its own wavevectors."]}, "run_times": {"this_property": ["r²SCAN DFPT Γ-point phonons, permittivity and Born charges with their ground state (21 atoms, 45 k-points, further k-points of its own for the field's response): 46 s on 16 vCPUs (AMD EPYC).", "r²SCAN DFPT Raman tensors and χ⁽²⁾ with their ground state (21 atoms, 18 k-points, 48-point k-mesh for the density and further k-points of its own for the field's response): 83 s on 16 vCPUs (Intel Xeon).", "Together these used 34 vCPU-minutes."]}}